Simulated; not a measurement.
{"reaction": "WOF4 + In(CH3)3 → WO(CH3)F3 + In(CH3)2F", "what": "Exchange of ligands in the gas: F on W changes places with CH3 on the In of In(CH3)3.", "about": "One reaction of two uncharged molecules in the gas. The first is a precursor for atomic layer or chemical vapour deposition, a fragment of one or the product of its earlier exchanges, and the other a co-reactant, etchant, by-product or radical that it may meet. Such reactions run where doses overlap, and are only analogues of those on a surface. The reaction was listed by rule, so the same pair may react faster in another way, and its molecules may never have been made. Each is taken as a monomer, though some, such as BH3 and many of Al's, dimerise. Formulas show which atoms are joined, and no multiple bonds.", "method": {"program": "PySCF 2.15.1, in Gaussian basis sets with density fitting. Elements beyond Kr have scalar-relativistic core potentials, and lighter ones no relativity.", "search": "The learned potential OrbMol-v2 searched each molecule's shapes, conformers and spins. It sought the path from random guesses with the bonds half made, and by drawing the free molecules together, and followed each saddle down on both sides. Isomers of one complex are taken to interconvert freely.", "structures": "The lowest few forms of each molecule and the lowest path's saddles were relaxed in ωB97X-D3(BJ), in def2-TZVP with def2-SVP on C and H. So were that path's intermediates, and the reactants' complex and the deepest one where the potential binds them by over 34 kJ/mol, in one whole spin. That functional also gave the harmonic vibrations (by finite differences), the dipoles, the Mayer bond orders and the Hirshfeld charges, whose free atoms are spherical, spin-restricted Hartree–Fock ones. A structure that is marked as repeated is ωB97X-V's instead, as are its vibrations.", "energies": "Single points on those structures in def2-TZVPD, with no counterpoise correction. ωB97M-V is the main method, and each molecule has the spin that is lowest in it. Open shells are unrestricted, and so is a singlet saddle, pair's complex or molecule with a partly filled d shell, where ωB97X-D3(BJ) finds that lower. Those states were tested for stability only in that functional, from which the others start. The d⁰ molecules of Cr, Ru and Os were tested too, unless a doubt says otherwise, but are taken as open shells only where all four functionals prefer that by 8 kJ/mol or more, since exact exchange favours it. Other singlet molecules are restricted and untested. r²SCAN has no exact exchange, and usually puts barriers too low. Spin–orbit coupling is left out, but for the levels of free O, OH and halogen atoms, which are from separate first-order PBE0 runs in our DFT code.", "CCSD(T)": "On restricted Hartree–Fock orbitals with a frozen core, in def2-TZVPP, plus MP2's change on going to def2-QZVPP. It isn't extrapolated to a complete basis. Transition metals' outer s and p shells, and the d shells of Ga to Br and In to I, are correlated in these valence bases with no counterpoise correction, which overbinds their saddles and complexes (by up to 26 kJ/mol, or 39%, in a few tests in MP2).", "thermal_terms": "Ideal gases at 1 bar, of rigid rotors with unscaled harmonic vibrations, each in one conformer. The entropy of modes under about 100 cm⁻¹ is damped by Grimme's formula. All the methods share these terms.", "rates": "Transition-state theory from the free reactants over each saddle, with Eckart's tunnelling. That is in series with their meeting, as hard spheres 5 Å across, and with the products' parting, by detailed balance with such a meeting (or for a single product, with its falling apart at kT/h). They're forward rates, in the limit of high pressure, with any complex in a steady state. An error of 10 kJ/mol changes one eightfold at 300 °C. The shared entropies' error can be tenfold too, and isn't in the spread."}, "known_errors": ["Against measurements on small molecules, ωB97M-V missed three of our five marks. Its reaction enthalpies are off by 7 kJ/mol on average (8%) in 27 cases with no transition metal, which passed, and by 20 (24%) in 14 with one, which missed. Its 16 rates of abstraction are off threefold on average, which passed. Its 12 other rates are off twentyfold, and their changes between like cases by 106%, which missed. The worst are its only two of transition metals: Ti(NMe2)4 with NH3 is ten million times too slow, for no known reason, and Fe(CO)4 with H2, which changes spin, 20,000 times too fast. Its 20 activation energies are off by 7 kJ/mol (42%), which missed. In that order CCSD(T), which lacks that Ti case, is off by 6%, 16%, elevenfold, eightfold and 21%. Four more cases have no calculated rate. Nearly all the rates are of silanes and germanes, and none is of Mo, W, Ru, Rh or Ir, nor of an exchange between centres, a silylation, an addition to an oxo or a transfer of O.", "In 47 random cases with a rate, most of them small, a separate search from other random starts gave one over ten times higher in 1 (2%), by 300,000 times, and over ten times lower in 2.", "DFT refines only the potential's lowest saddle for a stage, unless that fails. "], "molecules": {"WOF4": {"spin": "singlet", "reacting_bonds": ["W–F 1.85 Å, order 1.02"], "charges_e": ["W +1.01"], "dipole_D": 0.39, "symmetry_number": 4}, "In(CH3)3": {"spin": "singlet", "reacting_bonds": ["In–C 2.15 Å, order 1.03"], "charges_e": ["In +0.60"], "dipole_D": 0.01, "symmetry_number": 6}, "WO(CH3)F3": {"spin": "singlet", "reacting_bonds": ["W–C 2.11 Å, order 1.05"], "charges_e": ["W +0.92"], "dipole_D": 2.04, "symmetry_number": 1}, "In(CH3)2F": {"spin": "singlet", "reacting_bonds": ["In–F 1.98 Å, order 0.78"], "charges_e": ["In +0.68"], "dipole_D": 3.74, "symmetry_number": 2}}, "reaction_enthalpy_at_298_K_kJ_mol": {"ωB97M-V": 16.0, "PW6B95-D3(BJ)": 12.9, "PBE0-D3(BJ)": 15.6, "r²SCAN-D4": 18.9, "CCSD(T)": 18.0, "range": "6.0 kJ/mol, 37% of their mean size", "signs": "agree"}, "of_which_zero_point_kJ_mol": 2.8, "reaction_entropy_at_298_K_J_mol_K": 4.0, "ωB97M-V_reaction_free_energy_at_1_bar_kJ_mol": {"100 °C": 14.2, "200 °C": 13.2, "300 °C": 12.1, "400 °C": 10.9}, "rates": {"°C": [100, 200, 300, 400], "log10_rate_constant_cm3_per_molecule_and_s": {"ωB97M-V": [-17.0, -16.6, -16.3, -16.0], "PW6B95-D3(BJ)": [-16.2, -16.0, -15.8, -15.6], "PBE0-D3(BJ)": [-17.7, -17.1, -16.7, -16.4], "r²SCAN-D4": [-17.1, -16.6, -16.3, -16.1], "range": [1.5, 1.1, 0.9, 0.8]}, "ωB97M-V_log10_chance_per_collision": [-7.3, -6.9, -6.7, -6.5], "ωB97M-V_limited_at_300_°C_by": "a saddle", "ωB97M-V_tunnelling_factor_at_the_highest_saddle": [1.0, 1.0, 1.0, 1.0]}, "run_times": ["search over shapes, conformers and spins, with the learned potential OrbMol-v2, 4 runs (6 to 13 atoms): 15 to 18 s each on 4 vCPUs (AMD EPYC, Intel Xeon).", "ωB97X-D3(BJ) relaxations and vibrations, and single points in four functionals, in PySCF, 2 runs (6 to 9 atoms): 185 to 306 s each on 8 vCPUs (AMD EPYC).", "ωB97X-D3(BJ) relaxations and vibrations, and single points in four functionals, in PySCF, 2 runs (10 to 13 atoms): 242 to 356 s each on 4 vCPUs (AMD EPYC, Intel Xeon).", "search for a reaction's path, with the learned potential OrbMol-v2, 2 runs (19 atoms): 328 to 614 s each on 16 vCPUs (AMD EPYC, Intel Xeon).", "ωB97X-D3(BJ) saddle search and vibrations, and single points in four functionals, in PySCF, 2 runs (19 atoms): 1,476 to 2,754 s each on 16 vCPUs (AMD EPYC).", "ωB97X-D3(BJ) relaxation of a complex, its vibrations, and single points in four functionals, in PySCF, 3 runs (19 atoms): 1,526 to 3,623 s each on 16 vCPUs (AMD EPYC, Intel Xeon).", "ωB97X-V relaxation of a complex, its vibrations, and single points in four functionals, in PySCF (19 atoms): 2,726 s on 32 vCPUs (Intel Xeon).", "CCSD(T) in a triple-zeta basis, and MP2 in that and a quadruple-zeta one, in PySCF, 3 runs (6 to 13 atoms): 203 to 517 s each on 8 vCPUs (AMD EPYC).", "CCSD(T) in a triple-zeta basis, and MP2 in that and a quadruple-zeta one, in PySCF (9 atoms): 729 s on 16 vCPUs (Intel Xeon)."]}